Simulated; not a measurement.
{"formula": "Cs3V5O14", "space_group": "P31m", "property": "orbital make-up of the electronic states", "method": {"name": "r²SCAN, with Löwdin's projections of the states", "program": "our DFT code", "known_error": "In our tests on 61 crystals, our DFT code and VASP agreed within 0.05 eV on a centre and 1 point on a share nine times in ten, but another choice of orbitals often changes a share by 10 to 60% of itself, and typically moves a centre by 0.1 eV, or by 0.3 for an early metal's d and 0.7 for a metal's p."}, "notes": ["Our DFT code projects the states on free atoms' orbitals, made orthogonal by Löwdin's method, and our own script averages over energy, so counts and shares are approximate.", "A shell's centre is the mean energy of the middle 80% of its filled states, over all its element's atoms, and its marks are the means around their 10% and 90% points. Its count includes its share of the bonds, so a formally empty shell has one too.", "What a shell has below the lowest energy that is counted, as in the 2s bands of N, O and F, is left out, so its count can be short.", "Energies are from the valence-band top, and states are counted down to −12 eV, or −17 for Cs 5p. A shell may have gaps between its marks, so its centre is a mean and needn't be a level. Weight in a distant band can pull a mark far out, and the centre too.", "The shares of the highest filled and the lowest empty state are means over any states that are degenerate with them. Those within 0.3 eV can differ, since a flatter band nearby can outweigh that state.", "The rest of the states lies in shells that aren't named, such as most elements' outer s, or in no orbital, as between the atoms. Most metals' empty p shells aren't projected on, so their neighbours' counts and shares take in part of that weight.", "The empty d shell of Cs isn't projected on, so the other atoms' shares take in part of that weight.", "These states are calculated without spin–orbit coupling, which would split Cs 5p.", "The remaining notes are on the crystal's structure and ground state.", "In our tests on thirteen oxides of pentavalent V, the gap in r²SCAN was from 13% narrower than the measured one to 30% wider, and more often wider."], "structure": {"cell": {"a": 8.666, "c": 5.889}, "sites": [["Cs", "3c", 0.3817, 0, 0], ["V", "2b", "1/3", "2/3", 0.4797], ["V", "3c", 0.7695, 0, 0.4974], ["O", "2b", "1/3", "2/3", 0.7556], ["O", "3c", 0.1667, 0, 0.4442], ["O", "3c", 0.7436, 0, 0.7663], ["O", "6d", 0.1691, 0.7087, 0.3783]], "relaxed_in": "r²SCAN", "starting_structure": "a guess, made by putting other elements into another crystal's structure, and relaxing or resizing it with learned potentials"}, "values": {"filled_shells": {"Cs 5p": {"electrons_per_atom": 6.0, "centre_eV": -5.81, "lower_mark_eV": -6.0, "upper_mark_eV": -4.7}, "V 3d": {"electrons_per_atom": 2.9, "centre_eV": -3.24, "lower_mark_eV": -4.3, "upper_mark_eV": -1.6}, "O 2p": {"electrons_per_atom": 4.8, "centre_eV": -2.19, "lower_mark_eV": -4.1, "upper_mark_eV": -0.5}}, "shares_within_0.3_eV_of_the_valence_band_top_percent": {"O 2p": 93, "V 3d": 5, "the rest": 2}, "shares_within_0.3_eV_of_the_conduction_band_bottom_percent": {"V 3d": 78, "O 2p": 19, "the rest": 2}, "shares_of_the_highest_filled_state_percent": {"O 2p": 95, "V 3d": 3, "the rest": 1}, "shares_of_the_lowest_empty_state_percent": {"V 3d": 81, "O 2p": 16, "the rest": 3}}, "ground_state": {"method": "r²SCAN", "program": "our DFT code", "energy_above_hull_meV_per_atom": 0, "magnetic_order": "none"}, "notes_on_the_results": {"notes": ["The highest energy at which Cs 5p holds most of the states is −5.63 eV, and the next band begins 1.15 eV above that."]}, "run_times": {"this_property": ["Our DFT code, r²SCAN single point with density of states (22 atoms, 80 k-points, 640-point k-mesh for the density of states): 41 s on 16 vCPUs (AMD EPYC)."]}}